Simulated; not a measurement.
{"reaction": "VOCl3 + Si2H6 → VO(SiH3)Cl2 + SiH3Cl", "what": "Silylation in the gas: Cl on V changes places with SiH3 on the Si of Si2H6.", "about": "One reaction of two uncharged molecules in the gas. The first is a precursor for atomic layer or chemical vapour deposition, a fragment of one or the product of its earlier exchanges, and the other a co-reactant, etchant, by-product or radical that it may meet. Such reactions run where doses overlap, and are only analogues of those on a surface. The reaction was listed by rule, so the same pair may react faster in another way, and its molecules may never have been made. Each is taken as a monomer, though some, such as BH3 and many of Al's, dimerise. Formulas show which atoms are joined, and no multiple bonds.", "method": {"program": "PySCF 2.15.1, in Gaussian basis sets with density fitting. Elements beyond Kr have scalar-relativistic core potentials, and lighter ones no relativity.", "search": "The learned potential OrbMol-v2 searched each molecule's shapes, conformers and spins. It sought the path from random guesses with the bonds half made, and by drawing the free molecules together, and followed each saddle down on both sides. Isomers of one complex are taken to interconvert freely.", "structures": "The lowest few forms of each molecule and the lowest path's saddles were relaxed in ωB97X-D3(BJ), in def2-TZVP with def2-SVP on C and H. So were that path's intermediates, and the reactants' complex and the deepest one where the potential binds them by over 34 kJ/mol, in one whole spin. That functional also gave the harmonic vibrations (by finite differences), the dipoles, the Mayer bond orders and the Hirshfeld charges, whose free atoms are spherical, spin-restricted Hartree–Fock ones.", "energies": "Single points on those structures in def2-TZVPD, with no counterpoise correction. ωB97M-V is the main method, and each molecule has the spin that is lowest in it. Open shells are unrestricted, and so is a singlet saddle, pair's complex or molecule with a partly filled d shell, where ωB97X-D3(BJ) finds that lower. Those states were tested for stability only in that functional, from which the others start. The d⁰ molecules of Cr, Ru and Os were tested too, unless a doubt says otherwise, but are taken as open shells only where all four functionals prefer that by 8 kJ/mol or more, since exact exchange favours it. Other singlet molecules are restricted and untested. r²SCAN has no exact exchange, and usually puts barriers too low. Spin–orbit coupling is left out, but for the levels of free O, OH and halogen atoms, which are from separate first-order PBE0 runs in our DFT code.", "CCSD(T)": "On restricted Hartree–Fock orbitals with a frozen core, in def2-TZVPP, plus MP2's change on going to def2-QZVPP. It isn't extrapolated to a complete basis. Transition metals' outer s and p shells, and the d shells of Ga to Br and In to I, are correlated in these valence bases with no counterpoise correction, which overbinds their saddles and complexes (by up to 26 kJ/mol, or 39%, in a few tests in MP2).", "thermal_terms": "Ideal gases at 1 bar, of rigid rotors with unscaled harmonic vibrations, each in one conformer. The entropy of modes under about 100 cm⁻¹ is damped by Grimme's formula. All the methods share these terms.", "rates": "Transition-state theory from the free reactants over each saddle, with Eckart's tunnelling. That is in series with their meeting, as hard spheres 5 Å across, and with the products' parting, by detailed balance with such a meeting (or for a single product, with its falling apart at kT/h). They're forward rates, in the limit of high pressure, with any complex in a steady state. An error of 10 kJ/mol changes one eightfold at 300 °C. The shared entropies' error can be tenfold too, and isn't in the spread."}, "known_errors": ["Against measurements on small molecules, ωB97M-V missed three of our five marks. Its reaction enthalpies are off by 7 kJ/mol on average (8%) in 27 cases with no transition metal, which passed, and by 20 (24%) in 14 with one, which missed. Its 16 rates of abstraction are off threefold on average, which passed. Its 12 other rates are off twentyfold, and their changes between like cases by 106%, which missed. The worst are its only two of transition metals: Ti(NMe2)4 with NH3 is ten million times too slow, for no known reason, and Fe(CO)4 with H2, which changes spin, 20,000 times too fast. Its 20 activation energies are off by 7 kJ/mol (42%), which missed. In that order CCSD(T), which lacks that Ti case, is off by 6%, 16%, elevenfold, eightfold and 21%. Four more cases have no calculated rate. Nearly all the rates are of silanes and germanes, and none is of Mo, W, Ru, Rh or Ir, nor of an exchange between centres, a silylation, an addition to an oxo or a transfer of O.", "In 47 random cases with a rate, most of them small, a separate search from other random starts gave one over ten times higher in 1 (2%), by 300,000 times, and over ten times lower in 2.", "DFT refines only the potential's lowest saddle for a stage, unless that fails. "], "molecules": {"VOCl3": {"spin": "singlet", "reacting_bonds": ["V–Cl 2.12 Å, order 1.12"], "charges_e": ["V +0.45"], "dipole_D": 0.34, "symmetry_number": 3}, "Si2H6": {"spin": "singlet", "reacting_bonds": ["Si–Si 2.33 Å, order 0.95"], "charges_e": ["Si +0.20"], "dipole_D": 0.0, "symmetry_number": 6}, "VO(SiH3)Cl2": {"spin": "singlet", "reacting_bonds": ["V–Si 2.45 Å, order 0.90"], "charges_e": ["V +0.38"], "dipole_D": 1.19, "symmetry_number": 1}, "SiH3Cl": {"spin": "singlet", "reacting_bonds": ["Si–Cl 2.05 Å, order 1.13"], "charges_e": ["Si +0.34"], "dipole_D": 1.34, "symmetry_number": 3}}, "reaction_enthalpy_at_298_K_kJ_mol": {"ωB97M-V": -7.1, "PW6B95-D3(BJ)": 12.0, "PBE0-D3(BJ)": 20.6, "r²SCAN-D4": 39.6, "CCSD(T)": 5.7, "range": "46.7 kJ/mol, 275% of their mean size", "signs": "differ"}, "of_which_zero_point_kJ_mol": 1.3, "reaction_entropy_at_298_K_J_mol_K": 17.3, "ωB97M-V_reaction_free_energy_at_1_bar_kJ_mol": {"100 °C": -13.2, "200 °C": -14.2, "300 °C": -15.1, "400 °C": -16.0}, "paths": [{"whole_spin": "singlet", "tries": 192, "path": "The lowest found. A lower one may exist.", "stages": [{"saddle_between": "the reactants' complex and the products' complex, by descents in DFT", "imaginary_mode_cm-1": "159i", "enthalpy_over_the_free_reactants_at_298_K_kJ_mol": {"ωB97M-V": 131.9, "PW6B95-D3(BJ)": 120.7, "PBE0-D3(BJ)": 132.2, "r²SCAN-D4": 148.9, "CCSD(T)": 144.7, "range": "28.2 kJ/mol, 21% of their mean size", "signs": "agree"}, "of_which_zero_point_kJ_mol": 8.1, "entropy_at_298_K_J_mol_K": -168.9, "parting": ["V–Cl 2.42 Å, order 0.58", "Si–Si 2.60 Å, order 0.38"], "forming": ["V–Si 2.59 Å, order 0.68", "Si–Cl 2.31 Å, order 0.66"], "other_bonds_between_the_two": ["V–Si 2.77 Å, order 0.25"], "charge_on_the_first_reactants_atoms_e": -0.22, "structure_Å": "V 0.00 0.00 0.00; Cl -0.13 1.27 1.79; Cl 2.11 -0.42 -0.30; Cl -1.83 1.26 -0.96; O -0.66 -1.36 0.26; Si 0.11 1.86 -2.05; H 1.26 1.39 -2.87; H 0.71 2.26 -0.75; H -0.56 2.95 -2.80; Si -0.22 -0.69 -2.48; H -1.34 -1.65 -2.39; H 1.00 -1.24 -3.10; H -0.75 0.38 -3.42"}]}], "rates": {"°C": [100, 200, 300, 400], "log10_rate_constant_cm3_per_molecule_and_s": {"ωB97M-V": [-33.7, -29.7, -27.0, -25.1], "PW6B95-D3(BJ)": [-32.2, -28.4, -26.0, -24.3], "PBE0-D3(BJ)": [-33.8, -29.7, -27.0, -25.1], "r²SCAN-D4": [-36.1, -31.6, -28.6, -26.4], "CCSD(T)": [-35.5, -31.1, -28.2, -26.1], "range": [3.9, 3.2, 2.6, 2.1]}, "ωB97M-V_log10_chance_per_collision": [-24.2, -20.2, -17.6, -15.8], "ωB97M-V_limited_at_300_°C_by": "a saddle", "ωB97M-V_tunnelling_factor_at_the_highest_saddle": [1.0, 1.0, 1.0, 1.0]}, "doubts": ["Some of these results are doubtful; see the notes after them."], "notes_on_the_results": {"doubts": ["In ωB97X-D3(BJ) VO(SiH3)Cl2 has a singlet form at least 83 kJ/mol lower, in which a new O–Si bond has formed, so it may not last."]}, "run_times": ["search over shapes, conformers and spins, with the learned potential OrbMol-v2, 4 runs (5 to 8 atoms): 12 to 25 s each on 4 vCPUs (AMD EPYC, Intel Xeon).", "ωB97X-D3(BJ) relaxations and vibrations, and single points in four functionals, in PySCF, 2 runs (5 to 8 atoms): 162 to 304 s each on 8 vCPUs (AMD EPYC).", "ωB97X-D3(BJ) relaxations and vibrations, and single points in four functionals, in PySCF, 2 runs (5 to 8 atoms): 37 to 60 s each on 4 vCPUs (AMD EPYC).", "search for a reaction's path, with the learned potential OrbMol-v2, 2 runs (13 atoms): 231 to 458 s each on 16 vCPUs (AMD EPYC, Intel Xeon).", "ωB97X-D3(BJ) saddle search and vibrations, and single points in four functionals, in PySCF (13 atoms): 4,150 s on 8 vCPUs (AMD EPYC).", "CCSD(T) in a triple-zeta basis, and MP2 in that and a quadruple-zeta one, in PySCF (13 atoms): 3,933 s on 16 vCPUs (AMD EPYC).", "CCSD(T) in a triple-zeta basis, and MP2 in that and a quadruple-zeta one, in PySCF, 2 runs (5 to 8 atoms): 396 to 873 s each on 8 vCPUs (AMD EPYC).", "CCSD(T) in a triple-zeta basis, and MP2 in that and a quadruple-zeta one, in PySCF, 2 runs (5 to 8 atoms): 24 to 59 s each on 4 vCPUs (AMD EPYC)."]}